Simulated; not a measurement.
{"formula": "Sc5TiAu4", "space_group": "P4/mmm", "property": "orbital make-up of the electronic states", "method": {"name": "r²SCAN, with Löwdin's projections of the states", "program": "our DFT code", "known_error": "In our tests on 61 crystals, our DFT code and VASP agreed within 0.05 eV on a centre and 1 point on a share nine times in ten, but another choice of orbitals often changes a share by 10 to 60% of itself, and typically moves a centre by 0.1 eV, or by 0.3 for an early metal's d and 0.7 for a metal's p."}, "notes": ["Our DFT code projects the states on free atoms' orbitals, made orthogonal by Löwdin's method, and our own script averages over energy, so counts and shares are approximate.", "A shell's centre is the mean energy of the middle 80% of its filled states, over all its element's atoms, and its marks are the means around their 10% and 90% points. Its count includes its share of the bonds, so a formally empty shell has one too.", "Energies are from the Fermi level, and states are counted down to −12 eV, or −17 for Sc 3d and Ti 3d. A shell may have gaps between its marks, so its centre is a mean and needn't be a level. Weight in a distant band can pull a mark far out, and the centre too.", "Densities of states are of both spins, and are converged to about 5%, except beside narrow peaks and in dips. Those at the Fermi level are averaged over about 0.1 eV, so beside a steep edge they take in its tail.", "The rest of the states lies in shells that aren't named, such as most elements' outer s, or in no orbital, as between the atoms. Most metals' empty p shells aren't projected on, so their neighbours' counts and shares take in part of that weight.", "The d shell of Sc is wide enough to take in part of the neighbours' states, so its weight in the filled states and at the Fermi level can be too high.", "These states are calculated without spin–orbit coupling, which would split Au 5d.", "The remaining notes are on the crystal's structure and ground state.", "r²SCAN can give a metal moments that are too large, or that the real one lacks, and can choose the wrong order."], "structure": {"cell": {"a": 3.357, "c": 17.533}, "sites": [["Sc", "1a", 0, 0, 0], ["Sc", "2g", 0, 0, 0.1952], ["Sc", "2g", 0, 0, 0.3907], ["Ti", "1d", 0.5, 0.5, 0.5], ["Au", "2h", 0.5, 0.5, 0.0981], ["Au", "2h", 0.5, 0.5, 0.2941]], "relaxed_in": "r²SCAN", "starting_structure": "a guess, made by putting other elements into a known structure and scaling its cell"}, "values": {"filled_shells": {"Sc 3d": {"electrons_per_atom": 1.9, "centre_eV": -2.05, "lower_mark_eV": -5.7, "upper_mark_eV": -0.2}, "Ti 3d": {"electrons_per_atom": 2.9, "centre_eV": -0.83, "lower_mark_eV": -1.7, "upper_mark_eV": -0.3}, "Au 5d": {"electrons_per_atom": 9.6, "centre_eV": -5.21, "lower_mark_eV": -6.0, "upper_mark_eV": -4.1}}, "states_at_the_fermi_level_per_eV_per_atom": 0.68, "mean_states_per_eV_per_atom_in_ranges_from_the_fermi_level": {"−1.5 to 0 eV": 0.76, "−0.3 to 0 eV": 0.72, "0 to 0.3 eV": 0.74, "0 to 1.5 eV": 1.09}, "shares_at_the_fermi_level_percent": {"Sc 3d": 56, "Ti 3d": 10, "Au 5d": 6, "the rest": 28}, "states_at_the_fermi_level_per_eV_per_atom_of_its_element": {"Sc 3d": 0.75, "Ti 3d": 0.71, "Au 5d": 0.1}}, "ground_state": {"method": "r²SCAN", "program": "our DFT code", "energy_above_hull_meV_per_atom": 76, "magnetic_order": "antiferromagnetic"}, "notes_on_the_results": {"notes": ["Within 1.5 eV of the Fermi level the density of states, per eV and atom and averaged over about 0.1 eV, is highest (1.61) at +0.70 eV. Within 1.5 eV of the Fermi level it is lowest (0.43) at the lower end of that range."]}, "run_times": {"this_property": ["Our DFT code, r²SCAN single point with density of states (40 atoms, 8×8×8 k-mesh, 14×14×14 k-mesh for the density of states, spin-polarised): 37 min on 16 vCPUs (AMD EPYC)."]}}